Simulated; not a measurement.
{"formula": "Al(SeO4)F", "space_group": "C2/c", "property": "orbital make-up of the electronic states", "method": {"name": "r²SCAN, with Löwdin's projections of the states", "program": "our DFT code", "known_error": "In our tests on 61 crystals, our DFT code and VASP agreed within 0.05 eV on a centre and 1 point on a share nine times in ten, but another choice of orbitals often changes a share by 10 to 60% of itself, and typically moves a centre by 0.1 eV, or by 0.3 for an early metal's d and 0.7 for a metal's p."}, "notes": ["Our DFT code projects the states on free atoms' orbitals, made orthogonal by Löwdin's method, and our own script averages over energy, so counts and shares are approximate.", "A shell's centre is the mean energy of the middle 80% of its filled states, over all its element's atoms, and its marks are the means around their 10% and 90% points. Its count includes its share of the bonds, so a formally empty shell has one too.", "What a shell has below the lowest energy that is counted, as in the 2s bands of N, O and F, is left out, so its count can be short.", "Energies are from the valence-band top, and states are counted down to −12 eV. A shell may have gaps between its marks, so its centre is a mean and needn't be a level. Weight in a distant band can pull a mark far out, and the centre too.", "The shares of the highest filled and the lowest empty state are means over any states that are degenerate with them. Those within 0.3 eV can differ, since a flatter band nearby can outweigh that state.", "These states are calculated without spin–orbit coupling, which would split Se 4p.", "The remaining notes are on the crystal's structure and ground state.", "The gap in r²SCAN is typically 20 to 30% too narrow, by our tests."], "caution": "Some of these results are doubtful; see the notes after them.", "values": {"filled_shells": {"Al 3p": {"electrons_per_atom": 0.7, "centre_eV": -5.34, "lower_mark_eV": -9.1, "upper_mark_eV": -2.2}, "Se 4p": {"electrons_per_atom": 1.4, "centre_eV": -5.76, "lower_mark_eV": -7.0, "upper_mark_eV": -3.1}, "O 2p": {"electrons_per_atom": 4.9, "centre_eV": -2.44, "lower_mark_eV": -6.7, "upper_mark_eV": -0.6}, "F 2p": {"electrons_per_atom": 5.7, "centre_eV": -3.76, "lower_mark_eV": -5.9, "upper_mark_eV": -1.8}}, "shares_within_0.3_eV_of_the_valence_band_top_percent": {"O 2p": 98, "F 2p": 1, "the rest": 1}, "shares_within_0.3_eV_of_the_conduction_band_bottom_percent": {"O 2p": 34, "Al 3p": 2, "F 2p": 1, "the rest": 63}, "shares_of_the_highest_filled_state_percent": {"O 2p": 98, "F 2p": 1, "the rest": 1}, "shares_of_the_lowest_empty_state_percent": {"O 2p": 32, "the rest": 67}}, "structure": {"cell": {"a": 6.591, "b": 8.148, "c": 6.902, "beta": 115}, "sites": [["Al", "4a", 0, 0, 0], ["Se", "4e", 0, 0.3239, 0.25], ["O", "8f", 0.1017, 0.211, 0.1149], ["O", "8f", 0.1964, 0.4413, 0.4181], ["F", "4e", 0, 0.9329, 0.25]], "relaxed_in": "r²SCAN", "starting_structure": "a guess, made by putting other elements into another crystal's structure, and relaxing or resizing it with learned potentials"}, "ground_state": {"method": "r²SCAN", "program": "our DFT code", "energy_above_hull_meV_per_atom": 0, "magnetic_order": "none"}, "notes_on_the_results": {"notes": ["The rest of the states lies in shells that aren't named, such as most elements' outer s, or in no orbital, as between the atoms. At the conduction-band bottom it is so large that the named shells are a poor description.", "The remaining notes are on the crystal's structure and ground state.", "The crystal's relaxation moved far from the starting structure.", "The crystal's relaxation began in space group P-1 with 14 atoms in the primitive cell, and ended within 0.03 Å of the higher symmetry of space group C2/c."]}, "run_times": {"this_property": ["Our DFT code, r²SCAN single point with density of states (14 atoms, 100 k-points, 1,296-point k-mesh for the density of states): 28 s on 16 vCPUs (AMD EPYC)."]}}